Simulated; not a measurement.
{"series": "Pairs of Cl on a site of O with a defect between the sites in monoclinic ZrO2, at the charge 0", "what_changes": "the partner", "about": "These values are gathered from the members' own records, and the series may have further members that aren't given here. A pair of members is compared in the methods that have both. The methods disagree on it if two put it in opposite orders, each by more than any stated margin, and it's otherwise too close to tell if one is within that margin. Signs are counted likewise. A percentage is null where the mean size is within the margin. Agreement between methods doesn't show that they're right.", "quantities": [{"quantity": "the relaxation volume, in Å³", "methods_and_checks": ["Plane-wave PAW DFT, from supercells' stresses, with each method on its own lattice. Against measurements, and as a share of their mean size, HSE06 missed the volumes of 12 dopants in Si, Ge, GaAs and diamond by 20% on average, the pressure shifts of 16 levels in Si, Ge, GaAs and InP by 19%, and the traceless dipoles of 6 defects in Si and diamond by 26%, with every clear sign right. Most of those levels' shifts are largely the band's own. No other host was checked, and so no oxide or nitride."], "members": [{"member": "an interstitial F", "HSE06": 7.5, "DD-r²SCAN": 7.9, "r²SCAN": 8.5}, {"member": "an interstitial H", "HSE06": 5.4, "DD-r²SCAN": 5.1, "r²SCAN": 5.5}], "agreement": {"margin": 0.7, "all methods": {"on_each_member's_sign": {"agree": 2, "disagree": 0}, "on_each_pair's_order": {"agree": 1, "disagree": 0}}, "DD-r²SCAN against HSE06": {"on_each_member's_sign": {"agree": 2, "disagree": 0}, "on_each_pair's_order": {"agree": 1, "disagree": 0}, "mean_difference": 0.05, "mean_absolute_difference_as_percent_of_the_mean_size": 5.4, "mean_absolute_difference_in_changes_between_members_as_percent_of_their_mean_size": 33.3}, "r²SCAN against HSE06": {"on_each_member's_sign": {"agree": 2, "disagree": 0}, "on_each_pair's_order": {"agree": 1, "disagree": 0}, "mean_difference": 0.55, "mean_absolute_difference_as_percent_of_the_mean_size": 8.5, "mean_absolute_difference_in_changes_between_members_as_percent_of_their_mean_size": 42.9}}}]}